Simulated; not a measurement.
{"material": "I4/mcm TiSb₂(112) on Pnma GdGaO₃(110)", "family": "metals on semiconductors and insulators", "design": {"substrate": "GdGaO3", "film": "TiSb2", "fit": 1}, "method": "One abrupt interface between two stoichiometric slabs in vacuum, at 0 K, with the film strained to the substrate. Indices are on the axes of each space group's standard setting. Each crystal was relaxed beforehand in r²SCAN+rVV10 in VASP. The learned potential PET-MAD ranked its faces and endings, and with D3 chose the arrangement, and but for magnetic metals and some other magnets set the film's thinning and inner displacements and each slab's far face, which DFT holds as they are. r²SCAN+rVV10 in our DFT code (PAW, 480 eV, dipole correction) relaxed up to 6 Å on each side of the interface, and the same atoms of each slab alone, for up to three pairs of endings. The values are those of the pair with the highest work of separation less the cost of its two cuts, which is the potential's less what the bare slabs gain in DFT. Band edges are those of the unstrained bulk crystals in HSE06, plus any spin–orbit shift from r²SCAN in VASP, lined up by the atoms' potentials in each slab's middle, and followed to the interface along any field there.", "check_against_measurements": {"summary": "The barriers were compared with published measurements on 249 pairs, whatever face was measured and with a pair's two barriers related by its measured gap, and were 0.45 eV off for electrons and 0.53 for holes (root mean square), with the largest misses on wide gaps. Their differences between two substrates under one metal beat predicting none, though for electrons only narrowly without the gaps of over 5 eV, but those between two metals on one substrate didn't: they were 0.44 eV off against 0.38, though 70% of those measured at 0.2 eV or more had the right sign. The works were compared with those of 62 pairs, mostly from liquid drops on ceramics or glass and then raised by 28% (the median by which the solid metals' calculated surface energies exceed their liquids' measured surface tensions), and were 0.76 J/m² too high on average, most of all on nitrides, SiC and diamond, and their differences were worse than predicting none (1.04 against 0.54 J/m²). The dipole is unchecked. Where two metals' barriers were calculated to differ by 0.65 eV or more, the measured difference was typically a third of that, so a ranking of metals is the calculation's, and may not hold in real contacts. The 25 electron barriers that were calculated at 0.6 eV or less, with 1.5 eV or more for holes, were 0.5 eV too low on average. About a fifth of the library was added after this comparison: most of its magnets, ordered alloys and semimetals, every crystal of over 24 atoms, and those with Pr, Nd or a noble gas. Eleven electron barriers with those metals, seven of them Cr's, were then 0.77 eV off, or 0.43 without Cr on BN, which was 2.2 eV too low. Three more were stopped unfinished.", "properties": {"electron barrier": {"bar": "missed, with an error in a change of substrate of 0.63 eV, against a bar of 0.40 and 1.31 for predicting no change", "least_change_taken_as_resolved": "0.65 eV"}, "hole barrier": {"bar": "missed, with an error in a change of substrate of 0.80 eV, against a bar of 0.40 and 1.71 for predicting no change", "least_change_taken_as_resolved": "0.8 eV"}}, "failed": {"a barrier's change between two metals on one substrate": "an error of 0.44 eV, against a bar of 0.40 and 0.38 for predicting no change", "work of separation": "an error in a change of 1.04 J/m², against a bar of 0.45 and 0.54 for predicting no change"}}, "known_limit": "Against measurements of liquid metals on crystals with a gap, this method's works of separation did worse than predicting no change. They are those of ideal, clean faces, and can be many times the measured ones, above all on diamond, SiC and nitrides. Where our DFT code holds a lanthanide's 4f shell in the core, it uses pslibrary's PAW files with an added f projector. That projector was set by agreement with VASP, so a repeat in VASP isn't wholly independent.", "warnings": ["The 4f electrons of Gd are held in the core, as for a trivalent atom, by pslibrary's PAW files with an added f projector that was set by agreement with VASP.", "Nothing tests how far the two crystals would react in time, or whether this interface could be grown. Other faces, endings or oxygen contents can give very different values."], "caution": "Some of these results are doubtful; see the notes after them.", "substrate": {"formula": "GdGaO3", "space_group": "Pnma", "lattice_lengths_A": [5.528, 7.578, 5.285], "face": "(110)", "cells_in_the_ending": 1, "outer_planes_before_relaxing": "GdO, O at 0.4 Å, O at 0.7 Å, Ga₂ at 1.4 Å (the cut goes through a plane of Gd₂O₄, and leaves it partly filled, with GdO₂)", "on_the_relaxed_bare_face": "each element's outermost atom lies at a depth of 0.0 Å for Gd, 0.0 Å for O and 1.2 Å for Ga", "hse06_gap_eV": 5.82, "r2scan_rvv10_gap_without_spin_orbit_coupling_eV": 4.77, "spin_orbit_coupling_included": true, "bare_ionisation_energy_eV": 6.69, "bare_electron_affinity_eV": 0.87}, "film": {"formula": "TiSb2", "space_group": "I4/mcm", "lattice_lengths_A": [6.677, 6.677, 5.785], "face": "(112)", "cells_in_the_ending": 1, "outer_planes_before_relaxing": "Sb, Ti₂Sb₂ at 0.7 Å, Sb at 1.5 Å, Sb at 2.5 Å", "on_the_relaxed_bare_face": "each element's outermost atom lies at a depth of 0.0 Å for Sb and 1.0 Å for Ti", "note": "The lattice lengths are the unstrained crystal's, and the bare levels the strained film's.", "bare_work_function_eV": 4.49}, "fit": "1 cell of TiSb₂(112) on 1 of GdGaO₃(110), with [11-1] along [001], in 49.6 Å² and 120 atoms; the film is strained by −0.7% and −4.5% in the plane and +2.8% along its normal", "values": {"electron_barrier_eV": 1.83, "hole_barrier_eV": 3.99, "work_of_separation_J_per_m2": 1.38, "shortest_distance_across_A": 1.88, "interface_dipole_eV": 1.79}, "standard_errors": {}, "definitions": {"electron_barrier_eV": "The substrate's conduction edge less the Fermi level.", "hole_barrier_eV": "The Fermi level less the substrate's valence edge.", "work_of_separation_J_per_m2": "The energy to part the interface into two relaxed slabs, with the film still strained.", "shortest_distance_across_A": "The shortest distance between an atom of the substrate and one of the film.", "interface_dipole_eV": "How far joining raises the film's levels against the substrate's, from where a common vacuum level puts them."}, "search": ["the learned potential PET-MAD, with D3's dispersion, relaxed 128 placings of 6 pairs of endings, and has a work of separation of 1.58 J/m² for this one", "GdGaO₃ ends, before relaxing and in one cell of its face, in GdO, O at 0.4 Å, O at 0.7 Å, Ga₂ at 1.4 Å (the cut goes through a plane of Gd₂O₄, and leaves it partly filled, with GdO₂)", "TiSb₂ ends, before relaxing and in one cell of its face, in Sb, Ti₂Sb₂ at 0.7 Å, Sb at 1.5 Å, Sb at 2.5 Å", "the potential has no spin, and was given Y in place of Gd"], "other_endings": ["in the same DFT with GdGaO₃ ending in O₂, GdO at 0.5 Å, Ga₂ at 1.3 Å, GdO at 2.0 Å (the cut goes through a plane of GdO₄, and leaves it partly filled, with O₂), which ranks 0.06 J/m² behind: electron barrier 1.95 eV, hole barrier 3.88 eV, dipole +0.48 eV and work of separation 1.27 J/m², with a bare ionisation energy of 7.89 eV for GdGaO₃ and Ti–O nearest across (its joined cell's furthest atom, of O, moved 0.80 Å)", "in the same DFT with GdGaO₃ ending in O₂, GdO at 0.5 Å, Ga₂ at 1.3 Å, GdO at 2.0 Å (the cut goes through a plane of GdO₄, and leaves it partly filled, with O₂) and TiSb₂ ending in TiSb, Sb at 0.7 Å, Sb at 1.7 Å, Ti₂Sb₂ at 2.5 Å (the cut goes through a plane of Ti₂Sb₂, and leaves it partly filled, with TiSb), which ranks 0.22 J/m² behind: electron barrier 1.32 eV, hole barrier 4.51 eV, dipole +0.92 eV and work of separation 1.16 J/m², with a bare ionisation energy of 7.89 eV for GdGaO₃, a bare work function of 4.31 eV for TiSb₂ and Ti–O nearest across (its joined cell's furthest atom, of O, moved 1.07 Å)"], "bonding": "shortest distance across 1.88 Å (Ti–O, the film's atom first); contacts within 1.17 times their covalent radii and 0.7 Å of both atoms' shortest: Ti–O 4.0 per nm² at 1.88–1.91 Å, Sb–Ga 2.0 per nm² at 2.58 Å, Sb–Gd 6.1 per nm² at 3.23–3.90 Å", "structure": {"cell_A": [[5.285, 0.0, 0.0], [0.0, 9.381, 0.0], [0.0, 0.0, 46.08]], "symbols": "Gd O O O Ga Ga O Gd O O O O Gd O Ga Ga O Gd O O O O Gd O Ga Ga O Gd O O O O Gd O Ga Ga O Gd O O O O Gd O Ga Ga O Gd O O O O Gd O Ga Ga O Gd O O O O Gd O Ga Ga O Gd O O O O Gd O Ga Ga O Gd O O O O Gd O Ga Ga O O O Gd Sb Ti Ti Sb Sb Sb Sb Ti Ti Sb Sb Sb Sb Ti Ti Sb Sb Sb Sb Ti Ti Sb Sb Sb Sb Ti Ti Sb Sb Sb", "substrate_atoms": 90, "positions_from_the_learned_potential_A": [[2.75, 2.22, 6.63], [2.02, 0.13, 6.66], [4.97, 2.17, 6.74], [3.38, 4.31, 7.09], [5.04, 3.76, 7.8], [2.6, 8.36, 7.91], [1.68, 2.62, 8.45], [0.22, 0.82, 8.53], [0.53, 5.26, 8.57], [3.53, 7.03, 8.78], [1.02, 8.11, 8.92], [3.36, 0.39, 9.0], [2.63, 4.95, 9.07], [4.31, 2.94, 9.38], [2.7, 2.01, 10.02], [5.24, 6.72, 9.77], [1.1, 1.03, 10.6], [2.55, 8.4, 10.81], [2.1, 3.65, 10.92], [4.23, 5.41, 10.97], [1.56, 6.37, 11.03], [4.72, 8.11, 11.19], [5.21, 3.39, 11.36], [3.7, 1.38, 11.55], [0.0, 0.39, 12.13], [2.64, 5.08, 12.13], [1.6, 8.81, 12.8], [0.09, 6.82, 12.97], [0.53, 2.02, 13.12], [3.69, 3.79, 13.24], [1.05, 4.75, 13.26], [3.17, 6.52, 13.38], [2.73, 1.72, 13.53], [4.24, 9.11, 13.7], [2.64, 8.15, 14.37], [0.0, 3.46, 14.37], [1.05, 7.18, 15.03], [2.55, 5.19, 15.2], [2.12, 0.39, 15.35], [4.24, 2.16, 15.48], [1.6, 3.12, 15.49], [4.76, 4.89, 15.62], [5.2, 0.09, 15.76], [3.69, 7.48, 15.94], [0.0, 6.52, 16.6], [2.64, 1.83, 16.6], [1.6, 5.55, 17.26], [0.09, 3.56, 17.44], [0.53, 8.14, 17.58], [3.69, 0.53, 17.71], [1.05, 1.49, 17.72], [3.17, 3.26, 17.85], [2.73, 7.84, 18.0], [4.24, 5.86, 18.17], [2.64, 4.89, 18.83], [0.0, 0.2, 18.83], [1.05, 3.92, 19.49], [2.55, 1.93, 19.67], [2.12, 6.52, 19.82], [4.24, 8.28, 19.94], [1.6, 9.24, 19.96], [4.76, 1.63, 20.08], [5.2, 6.21, 20.23], [3.69, 4.23, 20.4], [0.01, 3.26, 21.02], [2.64, 7.92, 21.06], [1.63, 2.3, 21.68], [0.08, 0.28, 21.8], [0.51, 4.82, 22.16], [3.7, 6.64, 22.17], [1.02, 7.61, 22.17], [3.2, 9.34, 22.28], [2.75, 4.62, 22.47], [4.28, 2.56, 22.6], [2.68, 1.6, 23.16], [5.23, 6.46, 23.43], [1.02, 0.61, 23.78], [2.49, 8.15, 24.12], [2.3, 3.12, 24.28], [4.15, 5.09, 24.42], [1.64, 6.01, 24.29], [4.68, 7.85, 24.61], [0.12, 3.32, 24.36], [3.42, 0.75, 24.8], [5.17, 0.18, 25.28], [2.73, 5.32, 25.64], [1.42, 9.04, 26.43], [0.13, 1.93, 25.99], [1.59, 4.09, 26.57], [2.32, 1.89, 26.3], [5.25, 6.58, 39.45], [0.92, 4.19, 38.45], [0.93, 8.98, 38.45], [3.51, 3.34, 38.87], [3.52, 0.44, 38.87], [2.55, 6.58, 38.0], [1.04, 1.89, 36.85], [2.47, 8.89, 36.09], [2.48, 4.27, 36.09], [5.1, 8.0, 36.04], [5.11, 5.16, 36.03], [3.91, 1.89, 35.33], [2.46, 6.58, 34.31], [3.89, 4.21, 33.55], [3.89, 8.95, 33.55], [1.25, 3.32, 33.55], [1.25, 0.46, 33.54], [0.06, 6.59, 32.79], [3.87, 1.89, 31.74], [0.04, 8.91, 31.02], [0.05, 4.26, 31.07], [2.69, 8.0, 31.04], [2.7, 5.16, 31.08], [1.5, 1.89, 30.09], [0.08, 6.58, 29.2], [1.52, 4.3, 28.44], [1.46, 8.87, 28.29], [4.17, 3.39, 28.58], [4.11, 0.44, 28.58], [2.97, 6.63, 27.84]], "relaxed_positions_A": [[2.75, 2.22, 6.63], [2.02, 0.13, 6.66], [4.97, 2.17, 6.74], [3.38, 4.31, 7.09], [5.04, 3.76, 7.8], [2.6, 8.36, 7.91], [1.68, 2.62, 8.45], [0.22, 0.82, 8.53], [0.53, 5.26, 8.57], [3.53, 7.03, 8.78], [1.02, 8.11, 8.92], [3.36, 0.39, 9.0], [2.63, 4.95, 9.07], [4.31, 2.94, 9.38], [2.7, 2.01, 10.02], [5.24, 6.72, 9.77], [1.1, 1.03, 10.6], [2.55, 8.4, 10.81], [2.1, 3.65, 10.92], [4.23, 5.41, 10.97], [1.56, 6.37, 11.03], [4.72, 8.11, 11.19], [5.21, 3.39, 11.36], [3.7, 1.38, 11.55], [0.0, 0.39, 12.13], [2.64, 5.08, 12.13], [1.6, 8.81, 12.8], [0.09, 6.82, 12.97], [0.53, 2.02, 13.12], [3.69, 3.79, 13.24], [1.05, 4.75, 13.26], [3.17, 6.52, 13.38], [2.73, 1.72, 13.53], [4.24, 9.11, 13.7], [2.64, 8.15, 14.37], [0.0, 3.46, 14.37], [1.05, 7.18, 15.03], [2.55, 5.19, 15.2], [2.12, 0.39, 15.35], [4.24, 2.16, 15.48], [1.6, 3.12, 15.49], [4.76, 4.89, 15.62], [5.2, 0.09, 15.76], [3.69, 7.48, 15.94], [0.0, 6.52, 16.6], [2.64, 1.83, 16.6], [1.6, 5.55, 17.26], [0.09, 3.56, 17.44], [0.53, 8.14, 17.58], [3.69, 0.53, 17.71], [1.05, 1.49, 17.72], [3.17, 3.26, 17.85], [2.73, 7.84, 18.0], [4.24, 5.86, 18.17], [2.64, 4.89, 18.83], [0.0, 0.2, 18.83], [1.05, 3.92, 19.49], [2.55, 1.93, 19.67], [2.12, 6.52, 19.82], [4.24, 8.28, 19.94], [1.6, 9.24, 19.96], [4.76, 1.63, 20.08], [5.2, 6.21, 20.23], [3.69, 4.23, 20.4], [-0.0, 3.26, 21.04], [2.64, 7.93, 21.07], [1.61, 2.33, 21.71], [0.08, 0.28, 21.85], [0.47, 4.83, 22.16], [3.7, 6.68, 22.18], [1.03, 7.6, 22.18], [3.16, 9.36, 22.27], [2.73, 4.62, 22.49], [4.27, 2.56, 22.59], [2.68, 1.62, 23.19], [5.23, 6.45, 23.44], [1.05, 0.66, 23.84], [2.49, 8.14, 24.16], [2.33, 3.13, 24.32], [4.13, 5.12, 24.44], [1.61, 5.96, 24.29], [4.73, 7.89, 24.58], [0.11, 3.31, 24.42], [3.48, 0.77, 24.79], [5.21, 0.19, 25.33], [2.69, 5.3, 25.66], [1.45, 9.04, 26.45], [0.14, 1.92, 26.08], [1.59, 4.07, 26.61], [2.39, 1.89, 26.37], [5.27, 6.56, 39.5], [0.94, 4.16, 38.5], [0.94, 8.96, 38.5], [3.52, 3.31, 38.92], [3.53, 0.42, 38.92], [2.57, 6.56, 38.05], [1.06, 1.87, 36.9], [2.49, 8.87, 36.14], [2.49, 4.25, 36.14], [5.12, 7.98, 36.09], [5.12, 5.14, 36.08], [3.93, 1.87, 35.38], [2.47, 6.56, 34.36], [3.9, 4.19, 33.6], [3.91, 8.93, 33.6], [1.26, 3.3, 33.6], [1.27, 0.44, 33.59], [0.07, 6.56, 32.87], [3.86, 1.86, 31.78], [0.04, 8.86, 31.08], [0.04, 4.25, 31.13], [2.67, 7.99, 31.13], [2.69, 5.13, 31.13], [1.48, 1.85, 30.15], [0.11, 6.57, 29.25], [1.48, 4.26, 28.51], [1.45, 8.84, 28.33], [4.16, 3.37, 28.65], [4.12, 0.38, 28.63], [2.99, 6.59, 27.88]], "largest_force_eV_per_A": 0.025}, "notes_on_the_results": {"warnings": ["GdGaO₃'s bare levels, and so the dipole, are those of its partly filled plane, and may be far from a real surface's. So may the line-up, where the crystals hardly bond.", "The joined cell has rearranged, moving an atom of O in GdGaO₃ by 2.2 Å, and another search could end elsewhere."]}, "run_times": ["structure search with the learned potential PET-MAD and D3 (120 atoms): 656 s on 16 vCPUs (AMD EPYC).", "r²SCAN+rVV10 potentials and edges of a bulk crystal in our DFT code (20 atoms): 6 s on 16 vCPUs (AMD EPYC).", "HSE06 band edges of a bulk crystal in our DFT code (20 atoms): 21 s on 60 vCPUs (AMD EPYC).", "r²SCAN+rVV10 relaxation of a slab in our DFT code, 5 runs (90 to 120 atoms): 329 to 2,111 s each on 16 vCPUs (AMD EPYC, Intel Xeon).", "r²SCAN+rVV10 single point of a slab in our DFT code, 5 runs (90 to 120 atoms): 207 to 2,902 s each on 16 vCPUs (AMD EPYC, Intel Xeon).", "r²SCAN+rVV10 relaxation of a slab in our DFT code, 2 runs (30 atoms): 34 to 57 s each on 16 vCPUs (AMD EPYC, Intel Xeon).", "r²SCAN+rVV10 single point of a slab in our DFT code, 2 runs (30 atoms): 35 to 73 s each on 16 vCPUs (Intel Xeon)."]}